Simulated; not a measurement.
{"formula": "EuZrI6", "space_group": "C2/c", "property": "orbital make-up of the electronic states", "method": {"name": "r²SCAN+rVV10, with Löwdin's projections of the states", "program": "our DFT code", "known_error": "In our tests on 61 crystals, our DFT code and VASP agreed within 0.05 eV on a centre and 1 point on a share nine times in ten, but another choice of orbitals often changes a share by 10 to 60% of itself, and typically moves a centre by 0.1 eV, or by 0.3 for an early metal's d and 0.7 for a metal's p."}, "notes": ["Our DFT code projects the states on free atoms' orbitals, made orthogonal by Löwdin's method, and our own script averages over energy, so counts and shares are approximate.", "A shell's centre is the mean energy of the middle 80% of its filled states, over all its element's atoms, and its marks are the means around their 10% and 90% points. Its count includes its share of the bonds, so a formally empty shell has one too.", "The shares of the highest filled and the lowest empty state are means over any states that are degenerate with them. Those within 0.3 eV can differ, since a flatter band nearby can outweigh that state.", "The rest of the states lies in shells that aren't named, such as most elements' outer s, or in no orbital, as between the atoms. Most metals' empty p shells aren't projected on, so their neighbours' counts and shares take in part of that weight.", "The d shell of Eu is wide enough to take in part of the neighbours' states, so its weight in the filled states can be too high.", "These states are calculated without spin–orbit coupling, which would split Eu 4f and I 5p, and could mix or swap the make-up of the band edges.", "The remaining notes are on the crystal's structure and ground state.", "r²SCAN can make the volume of a compound of divalent Eu 5% too small.", "r²SCAN puts europium's filled 4f states too high, so the real gap may be much wider than r²SCAN's.", "The ground state's band edges weren't searched for again with spin–orbit coupling, so its gap with that may be too wide. The ground state's two gaps alone don't show whether spin–orbit coupling has inverted the bands.", "With spin–orbit coupling a gap in r²SCAN+rVV10 is usually too narrow, unless the bands are inverted, so it needn't be nearer the real one than the gap without.", "r²SCAN+rVV10 can choose the wrong magnetic order, or give one to a crystal that really has none."], "caution": "The crystal's structure or ground state is in some doubt; see the notes after the results.", "structure": {"cell": {"a": 7.545, "b": 12.975, "c": 13.973, "beta": 100.49}, "sites": [["Eu", "4e", 0, 0.0821, 0.25], ["Zr", "4e", 0, 0.4167, 0.25], ["I", "8f", 0.1212, 0.2653, 0.1251], ["I", "8f", 0.104, 0.4253, 0.627], ["I", "8f", 0.1511, 0.0894, 0.6237]], "relaxed_in": "r²SCAN+rVV10", "starting_structure": "a guess, made by putting other elements into another crystal's structure, and relaxing or resizing it with learned potentials"}, "values": {"filled_shells": {"Eu 5d": {"electrons_per_atom": 1.4, "centre_eV": null, "lower_mark_eV": null, "upper_mark_eV": -2.3}, "Eu 4f": {"electrons_per_atom": 6.9, "centre_eV": -0.08, "lower_mark_eV": -0.1, "upper_mark_eV": 0.0}, "Zr 4d": {"electrons_per_atom": 2.6, "centre_eV": null, "lower_mark_eV": null, "upper_mark_eV": -2.4}, "I 5p": {"electrons_per_atom": 5.2, "centre_eV": -3.17, "lower_mark_eV": -4.4, "upper_mark_eV": -2.0}}, "shares_within_0.3_eV_of_the_valence_band_top_percent": {"Eu 4f": 96, "Zr 4d": 2, "I 5p": 1}, "shares_within_0.3_eV_of_the_conduction_band_bottom_percent": {"Zr 4d": 75, "I 5p": 15, "Eu 4f": 4, "Eu 5d": 4, "the rest": 4}, "shares_of_the_highest_filled_state_percent": {"Eu 4f": 93, "I 5p": 4, "Zr 4d": 2}, "shares_of_the_lowest_empty_state_percent": {"Zr 4d": 74, "I 5p": 11, "Eu 5d": 6, "Eu 4f": 5, "the rest": 4}, "other_spins_edge_below_the_valence_band_top_eV": 1.66, "other_spins_edge_above_the_conduction_band_bottom_eV": 0.15, "top_and_bottom_have_opposite_spins": false}, "ground_state": {"method": "r²SCAN+rVV10", "program": "our DFT code", "energy_above_hull_meV_per_atom": 1, "magnetic_order": "ferromagnetic", "kind_of_order_is_decided_in_this_method": false}, "notes_on_the_results": {"notes": ["Part of Eu 5d lies far down, among the s bands, which pull its lower mark down to −13.3 eV, and can pull its centre too, which comes out at −5.02 eV, so neither is given as a value.", "Part of Zr 4d lies far down, among the s bands, which pull its lower mark down to −8.4 eV, and can pull its centre too, which comes out at −3.89 eV, so neither is given as a value.", "Energies are from the valence-band top, and states are counted down to −12 eV, or −17 for Eu 5d, Zr 4d and I 5p. A shell may have gaps between its marks, so its centre is a mean and needn't be a level. Weight in a distant band can pull a mark far out, and the centre too.", "The remaining notes are on the crystal's structure and ground state.", "The magnetic order is undecided, since the lowest states are too close to rank with confidence."]}, "run_times": {"this_property": ["Our DFT code, r²SCAN+rVV10 single point with density of states (16 atoms, 75 k-points, 324-point k-mesh for the density of states, spin-polarised): 2.8 min on 16 vCPUs (Intel Xeon)."]}}